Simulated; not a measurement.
{"material": "Pbcn Mo₂C(111) on Pnma Sr₃SiO(010)", "family": "metals on semiconductors and insulators", "design": {"substrate": "Sr3SiO", "film": "Mo2C", "fit": 1}, "method": "One abrupt interface between two stoichiometric slabs in vacuum, at 0 K, with the film strained to the substrate. Indices are on the axes of each space group's standard setting. Each crystal was relaxed beforehand in r²SCAN+rVV10 in VASP. The learned potential PET-MAD ranked its faces and endings, and with D3 chose the arrangement, and but for magnetic metals and some other magnets set the film's thinning and inner displacements and each slab's far face, which DFT holds as they are. r²SCAN+rVV10 in our DFT code (PAW, 480 eV, dipole correction) relaxed up to 6 Å on each side of the interface, and the same atoms of each slab alone, for up to three pairs of endings. The values are those of the pair with the highest work of separation less the cost of its two cuts, which is the potential's less what the bare slabs gain in DFT. Band edges are those of the unstrained bulk crystals in HSE06, plus any spin–orbit shift from r²SCAN in VASP, lined up by the atoms' potentials in each slab's middle, and followed to the interface along any field there.", "check_against_measurements": {"summary": "The barriers were compared with published measurements on 249 pairs, whatever face was measured and with a pair's two barriers related by its measured gap, and were 0.45 eV off for electrons and 0.53 for holes (root mean square), with the largest misses on wide gaps. Their differences between two substrates under one metal beat predicting none, though for electrons only narrowly without the gaps of over 5 eV, but those between two metals on one substrate didn't: they were 0.44 eV off against 0.38, though 70% of those measured at 0.2 eV or more had the right sign. The works were compared with those of 62 pairs, mostly from liquid drops on ceramics or glass and then raised by 28% (the median by which the solid metals' calculated surface energies exceed their liquids' measured surface tensions), and were 0.76 J/m² too high on average, most of all on nitrides, SiC and diamond, and their differences were worse than predicting none (1.04 against 0.54 J/m²). The dipole is unchecked. Where two metals' barriers were calculated to differ by 0.65 eV or more, the measured difference was typically a third of that, so a ranking of metals is the calculation's, and may not hold in real contacts. The 25 electron barriers that were calculated at 0.6 eV or less, with 1.5 eV or more for holes, were 0.5 eV too low on average. About a fifth of the library was added after this comparison: most of its magnets, ordered alloys and semimetals, every crystal of over 24 atoms, and those with Pr, Nd or a noble gas. Eleven electron barriers with those metals, seven of them Cr's, were then 0.77 eV off, or 0.43 without Cr on BN, which was 2.2 eV too low. Three more were stopped unfinished.", "properties": {"electron barrier": {"bar": "missed, with an error in a change of substrate of 0.63 eV, against a bar of 0.40 and 1.31 for predicting no change", "least_change_taken_as_resolved": "0.65 eV"}, "hole barrier": {"bar": "missed, with an error in a change of substrate of 0.80 eV, against a bar of 0.40 and 1.71 for predicting no change", "least_change_taken_as_resolved": "0.8 eV"}}, "failed": {"a barrier's change between two metals on one substrate": "an error of 0.44 eV, against a bar of 0.40 and 0.38 for predicting no change", "work of separation": "an error in a change of 1.04 J/m², against a bar of 0.45 and 0.54 for predicting no change"}}, "known_limit": "Against measurements of liquid metals on crystals with a gap, this method's works of separation did worse than predicting no change. They are those of ideal, clean faces, and can be many times the measured ones, above all on diamond, SiC and nitrides.", "warnings": ["Nothing tests how far the two crystals would react in time, or whether this interface could be grown. Other faces, endings or oxygen contents can give very different values."], "caution": "Some of these results are doubtful; see the notes after them.", "substrate": {"formula": "Sr3SiO", "space_group": "Pnma", "lattice_lengths_A": [7.107, 10.057, 7.12], "face": "(010)", "cells_in_the_ending": 1, "outer_planes_before_relaxing": "Sr₂O, Sr₂Si₂ at 2.5 Å (the cut goes through a plane of Sr₄O₂, and leaves it partly filled, with Sr₂O)", "on_the_relaxed_bare_face": "each element's outermost atom lies at a depth of 0.0 Å for O, 0.2 Å for Sr and 2.4 Å for Si", "hse06_gap_eV": 0.68, "r2scan_rvv10_gap_without_spin_orbit_coupling_eV": 0.47, "spin_orbit_coupling_included": true, "bare_ionisation_energy_eV": 2.26, "bare_electron_affinity_eV": 1.58}, "film": {"formula": "Mo2C", "space_group": "Pbcn", "lattice_lengths_A": [4.721, 6.046, 5.207], "face": "(111)", "cells_in_the_ending": 1, "outer_planes_before_relaxing": "Mo₂, Mo₂ at 0.9 Å, MoC₂ at 1.3 Å, MoC₂ at 2.0 Å", "on_the_relaxed_bare_face": "each element's outermost atom lies at a depth of 0.0 Å for Mo and 0.9 Å for C", "note": "The lattice lengths are the unstrained crystal's, and the bare levels the strained film's.", "bare_work_function_eV": 4.1}, "fit": "2 cells of Mo₂C(111) on 2 of Sr₃SiO(010), with [10-1] along [001], in 101.2 Å² and 196 atoms; the film is strained by +4.1% and −0.9% in the plane and −1.0% along its normal", "values": {"electron_barrier_eV": 0.63, "hole_barrier_eV": 0.05, "work_of_separation_J_per_m2": 2.22, "shortest_distance_across_A": 2.08, "interface_dipole_eV": 1.89}, "standard_errors": {"electron_barrier_eV": 0.2, "hole_barrier_eV": 0.2, "interface_dipole_eV": 0.2}, "definitions": {"electron_barrier_eV": "The substrate's conduction edge less the Fermi level.", "hole_barrier_eV": "The Fermi level less the substrate's valence edge.", "work_of_separation_J_per_m2": "The energy to part the interface into two relaxed slabs, with the film still strained.", "shortest_distance_across_A": "The shortest distance between an atom of the substrate and one of the film.", "interface_dipole_eV": "How far joining raises the film's levels against the substrate's, from where a common vacuum level puts them.", "standard_errors": "Rough allowances for tied endings, a field in a slab, charge in r²SCAN's bands or a semimetal's gap on the k-mesh. They aren't statistical, and leave out the method's own error."}, "search": ["the learned potential PET-MAD, with D3's dispersion, relaxed 96 placings of 3 pairs of endings, and has a work of separation of 2.03 J/m² for this one", "Sr₃SiO ends, before relaxing and in one cell of its face, in Sr₂O, Sr₂Si₂ at 2.5 Å (the cut goes through a plane of Sr₄O₂, and leaves it partly filled, with Sr₂O)", "Mo₂C ends, before relaxing and in one cell of its face, in Mo₂, Mo₂ at 0.9 Å, MoC₂ at 1.3 Å, MoC₂ at 2.0 Å"], "other_endings": ["in the same DFT with Mo₂C ending in Mo, Mo₂ at 0.6 Å, MoC₂ at 1.1 Å, MoC₂ at 1.7 Å (the cut goes through a plane of Mo₂, and leaves it partly filled, with Mo), which ranks 0.19 J/m² behind: electron barrier 0.74 eV, hole barrier −0.06 eV, dipole +1.67 eV and work of separation 1.97 J/m², with a bare work function of 3.99 eV for Mo₂C and Mo–O nearest across (its joined cell's furthest atom, of Sr, moved 2.11 Å; less sure, for charge in r²SCAN's own bands, a negative barrier, states deep in a bare slab's gap, a rearranged joined cell and the start of a reaction or of mixing)", "in the same DFT with Mo₂C ending in Mo₂, MoC₂ at 0.6 Å, MoC₂ at 1.2 Å, Mo₂ at 1.6 Å, which ranks 0.29 J/m² behind: electron barrier 0.81 eV, hole barrier −0.13 eV, dipole +1.79 eV and work of separation 1.93 J/m², with a bare work function of 4.18 eV for Mo₂C and Mo–O nearest across (its joined cell's furthest atom, of Sr, moved 3.11 Å; less sure, for charge in r²SCAN's own bands, a negative barrier, states deep in a bare slab's gap, a rearranged joined cell and the start of a reaction or of mixing)"], "bonding": "shortest distance across 2.08 Å (Mo–O, the film's atom first); contacts within 1.17 times their covalent radii and 0.7 Å of both atoms' shortest: Mo–O 4.0 per nm² at 2.08–2.16 Å, Mo–Si 1.0 per nm² at 2.52 Å, C–Sr 4.0 per nm² at 2.59–3.11 Å, Mo–Sr 4.9 per nm² at 3.31–3.72 Å", "structure": {"cell_A": [[0.0, 7.12, 0.0], [-14.214, 0.0, 0.0], [0.0, 0.0, 50.4]], "symbols": "O Sr Sr Sr Sr Si Si Sr Sr O O Sr Sr Sr Sr Si Si Sr Sr O O Sr Sr Sr Sr Si Si Sr Sr O O Sr Sr Sr Sr Si Si Sr Sr O O Sr Sr Sr Sr Si Si Sr Sr O O Sr Sr Sr Sr Si Si Sr Sr O O Sr Sr Sr Sr Si Si Sr Sr O O Sr Sr Sr Sr Si Si Sr Sr O O Sr Sr Sr Sr Si Si Sr Sr O O Sr Sr Sr Sr Si Si Sr Sr O Mo Mo C C Mo Mo C C Mo Mo Mo Mo Mo Mo C C Mo Mo C C Mo Mo Mo Mo Mo Mo C C Mo Mo C C Mo Mo Mo Mo Mo Mo C C Mo Mo C C Mo Mo Mo Mo Mo Mo C C Mo Mo C C Mo Mo Mo Mo Mo Mo C C Mo Mo C C Mo Mo Mo Mo Mo Mo C C Mo Mo C C Mo Mo Mo Mo Mo Mo C C Mo Mo C C Mo Mo Mo Mo", "substrate_atoms": 100, "positions_from_the_learned_potential_A": [[-3.48, 3.91, 6.69], [-5.08, 5.37, 6.94], [-1.62, 5.0, 6.89], [-0.09, 0.6, 9.0], [-3.64, 2.8, 8.73], [-3.28, 6.9, 9.04], [-6.88, 3.66, 9.07], [-1.59, 5.11, 11.16], [-5.12, 5.5, 11.15], [-7.09, 0.05, 11.48], [-3.54, 3.51, 11.54], [-5.51, 1.99, 11.82], [-1.99, 1.58, 11.82], [-7.06, 6.72, 14.02], [-3.51, 3.96, 14.02], [-3.67, 0.02, 14.02], [-0.12, 3.54, 14.02], [-1.95, 1.6, 16.24], [-5.51, 1.96, 16.24], [-3.55, 3.56, 16.53], [-7.11, 0.0, 16.53], [-5.15, 5.52, 16.82], [-1.6, 5.16, 16.82], [-0.04, 0.4, 19.05], [-3.6, 3.16, 19.05], [-3.44, 7.1, 19.05], [-6.99, 3.58, 19.05], [-1.6, 5.16, 21.27], [-5.15, 5.52, 21.27], [-7.11, 0.0, 21.56], [-3.55, 3.56, 21.56], [-5.51, 1.96, 21.85], [-1.95, 1.6, 21.85], [-7.06, 6.72, 24.08], [-3.51, 3.96, 24.08], [-3.67, 0.02, 24.08], [-0.12, 3.54, 24.08], [-1.64, 1.97, 26.33], [-5.44, 1.85, 26.16], [-3.62, 3.54, 26.66], [-7.08, 7.07, 26.59], [-5.38, 5.26, 26.88], [-1.88, 5.6, 27.2], [-13.91, 1.5, 31.02], [-3.78, 2.75, 29.26], [-4.12, 6.9, 30.37], [-7.16, 3.33, 28.56], [-2.02, 4.78, 31.47], [-6.38, 4.4, 31.23], [-4.01, 3.28, 31.59], [-10.59, 3.91, 6.69], [-12.19, 5.37, 6.94], [-8.72, 5.0, 6.89], [-7.2, 0.6, 9.0], [-10.74, 2.8, 8.73], [-10.38, 6.9, 9.04], [-13.99, 3.66, 9.07], [-8.7, 5.11, 11.16], [-12.22, 5.5, 11.15], [-14.2, 0.05, 11.48], [-10.65, 3.51, 11.54], [-12.61, 1.99, 11.82], [-9.09, 1.58, 11.82], [-14.17, 6.72, 14.02], [-10.62, 3.96, 14.02], [-10.78, 0.02, 14.02], [-7.22, 3.54, 14.02], [-9.06, 1.6, 16.24], [-12.61, 1.96, 16.24], [-10.66, 3.56, 16.53], [0.0, 0.0, 16.53], [-12.26, 5.52, 16.82], [-8.71, 5.16, 16.82], [-7.15, 0.4, 19.05], [-10.71, 3.16, 19.05], [-10.54, 7.1, 19.05], [-14.1, 3.58, 19.05], [-8.71, 5.16, 21.27], [-12.26, 5.52, 21.27], [0.0, 0.0, 21.56], [-10.66, 3.56, 21.56], [-12.61, 1.96, 21.85], [-9.06, 1.6, 21.85], [-14.17, 6.72, 24.08], [-10.62, 3.96, 24.08], [-10.78, 0.02, 24.08], [-7.22, 3.54, 24.08], [-8.98, 1.74, 26.29], [-12.52, 1.66, 26.76], [-10.71, 3.57, 26.58], [-0.12, 7.1, 26.46], [-12.62, 5.27, 26.81], [-8.95, 5.39, 26.67], [-7.13, 0.29, 29.1], [-10.26, 3.48, 29.05], [-10.59, 7.09, 28.92], [-0.26, 3.59, 28.86], [-9.35, 1.39, 31.52], [-12.57, 5.32, 30.69], [-10.7, 3.79, 31.35], [-9.53, 5.56, 43.66], [-7.49, 0.85, 43.52], [-11.1, 4.17, 43.57], [-7.38, 5.87, 43.71], [-7.26, 3.87, 43.11], [-12.45, 2.62, 42.95], [-8.78, 2.26, 42.95], [-12.27, 0.52, 42.9], [-12.29, 5.54, 42.59], [-10.22, 0.72, 42.38], [-9.91, 3.64, 41.9], [-7.98, 6.08, 41.56], [-7.71, 1.85, 41.03], [-12.87, 0.63, 40.78], [-9.22, 0.35, 40.6], [-12.72, 5.66, 40.59], [-12.57, 3.54, 40.38], [-10.64, 5.96, 40.05], [-14.05, 2.07, 39.81], [-10.5, 3.86, 39.85], [-10.4, 1.77, 39.61], [-8.45, 4.12, 39.35], [-8.12, 7.06, 38.86], [-13.32, 5.81, 38.59], [-13.02, 1.61, 38.08], [-11.06, 3.96, 37.86], [-7.38, 3.68, 37.6], [-10.92, 1.87, 37.63], [-10.77, 6.88, 37.46], [-8.85, 2.18, 37.08], [-12.24, 5.41, 36.88], [-8.72, 0.08, 36.83], [-8.57, 5.1, 36.59], [-13.75, 3.9, 36.43], [-13.4, 6.82, 35.85], [-11.52, 2.0, 35.66], [-11.17, 4.97, 35.15], [-9.13, 0.27, 34.8], [-12.7, 3.41, 34.72], [-9.09, 5.27, 34.5], [-8.87, 3.11, 34.44], [-14.14, 1.88, 34.21], [-10.4, 1.64, 33.87], [-13.96, 6.98, 33.62], [-13.84, 4.92, 33.85], [-11.81, 0.04, 33.58], [-11.49, 3.15, 33.12], [-10.05, 5.28, 32.73], [-2.42, 2.0, 43.66], [-0.38, 4.41, 43.52], [-3.99, 0.61, 43.57], [-0.28, 2.31, 43.71], [-0.15, 0.31, 43.11], [-5.34, 6.18, 42.95], [-1.68, 5.82, 42.95], [-5.16, 4.08, 42.9], [-5.18, 1.98, 42.59], [-3.11, 4.28, 42.38], [-2.81, 0.08, 41.9], [-0.87, 2.52, 41.56], [-0.6, 5.41, 41.03], [-5.77, 4.19, 40.78], [-2.11, 3.91, 40.6], [-5.61, 2.1, 40.59], [-5.46, 7.1, 40.38], [-3.53, 2.4, 40.05], [-6.95, 5.63, 39.81], [-3.4, 0.3, 39.85], [-3.3, 5.33, 39.61], [-1.34, 0.56, 39.35], [-1.02, 3.5, 38.86], [-6.21, 2.25, 38.59], [-5.9, 5.19, 38.07], [-3.94, 0.41, 37.85], [-0.29, 0.12, 37.59], [-3.81, 5.44, 37.61], [-3.67, 3.33, 37.43], [-1.74, 5.75, 37.04], [-5.13, 1.84, 36.88], [-1.63, 3.63, 36.84], [-1.48, 1.53, 36.56], [-6.61, 0.32, 36.4], [-6.28, 3.25, 35.87], [-4.36, 5.59, 35.59], [-4.05, 1.42, 35.13], [-2.08, 3.81, 34.81], [-5.55, 6.99, 34.61], [-2.01, 1.7, 34.43], [-1.76, 6.68, 34.37], [-7.02, 5.44, 34.26], [-3.26, 5.27, 33.77], [-6.81, 3.41, 33.73], [-6.76, 1.34, 33.84], [-4.63, 3.63, 33.59], [-4.4, 6.74, 32.89], [-3.09, 1.73, 32.64]], "relaxed_positions_A": [[-3.48, 3.91, 6.69], [-5.08, 5.37, 6.94], [-1.62, 5.0, 6.89], [-0.09, 0.6, 9.0], [-3.64, 2.8, 8.73], [-3.28, 6.9, 9.04], [-6.88, 3.66, 9.07], [-1.59, 5.11, 11.16], [-5.12, 5.5, 11.15], [-7.09, 0.05, 11.48], [-3.54, 3.51, 11.54], [-5.51, 1.99, 11.82], [-1.99, 1.58, 11.82], [-7.06, 6.72, 14.02], [-3.51, 3.96, 14.02], [-3.67, 0.02, 14.02], [-0.12, 3.54, 14.02], [-1.95, 1.6, 16.24], [-5.51, 1.96, 16.24], [-3.55, 3.56, 16.53], [-7.11, 0.0, 16.53], [-5.15, 5.52, 16.82], [-1.6, 5.16, 16.82], [-0.04, 0.4, 19.05], [-3.6, 3.16, 19.05], [-3.44, 7.1, 19.05], [-6.99, 3.58, 19.05], [-1.6, 5.16, 21.27], [-5.15, 5.52, 21.27], [-7.11, 0.0, 21.56], [-3.55, 3.56, 21.56], [-5.51, 1.96, 21.85], [-1.95, 1.6, 21.85], [-7.06, 6.72, 24.08], [-3.51, 3.96, 24.08], [-3.67, 0.02, 24.08], [-0.12, 3.54, 24.08], [-1.65, 1.95, 26.29], [-5.41, 1.8, 26.14], [-3.62, 3.53, 26.62], [-7.08, 7.06, 26.58], [-5.43, 5.17, 26.74], [-1.87, 5.56, 27.12], [-14.03, 1.38, 30.96], [-3.75, 2.78, 29.23], [-3.92, 7.02, 30.52], [-7.13, 3.3, 28.54], [-2.03, 4.67, 31.54], [-6.38, 4.34, 31.24], [-4.1, 3.26, 31.62], [-10.59, 3.91, 6.69], [-12.19, 5.37, 6.94], [-8.72, 5.0, 6.89], [-7.2, 0.6, 9.0], [-10.74, 2.8, 8.73], [-10.38, 6.9, 9.04], [-13.99, 3.66, 9.07], [-8.7, 5.11, 11.16], [-12.22, 5.5, 11.15], [-14.2, 0.05, 11.48], [-10.65, 3.51, 11.54], [-12.61, 1.99, 11.82], [-9.09, 1.58, 11.82], [-14.17, 6.72, 14.02], [-10.62, 3.96, 14.02], [-10.78, 0.02, 14.02], [-7.22, 3.54, 14.02], [-9.06, 1.6, 16.24], [-12.61, 1.96, 16.24], [-10.66, 3.56, 16.53], [0.0, 0.0, 16.53], [-12.26, 5.52, 16.82], [-8.71, 5.16, 16.82], [-7.15, 0.4, 19.05], [-10.71, 3.16, 19.05], [-10.54, 7.1, 19.05], [-14.1, 3.58, 19.05], [-8.71, 5.16, 21.27], [-12.26, 5.52, 21.27], [0.0, 0.0, 21.56], [-10.66, 3.56, 21.56], [-12.61, 1.96, 21.85], [-9.06, 1.6, 21.85], [-14.17, 6.72, 24.08], [-10.62, 3.96, 24.08], [-10.78, 0.02, 24.08], [-7.22, 3.54, 24.08], [-8.96, 1.74, 26.28], [-12.52, 1.69, 26.71], [-10.7, 3.56, 26.58], [-0.1, 7.1, 26.44], [-12.61, 5.29, 26.8], [-8.97, 5.39, 26.67], [-7.07, 0.23, 29.07], [-10.25, 3.45, 29.05], [-10.56, 7.07, 28.91], [-0.29, 3.57, 28.86], [-9.36, 1.33, 31.56], [-12.6, 5.26, 30.67], [-10.74, 3.82, 31.36], [-9.52, 5.61, 43.75], [-7.49, 0.9, 43.62], [-11.1, 4.22, 43.66], [-7.38, 5.92, 43.8], [-7.26, 3.92, 43.2], [-12.45, 2.68, 43.05], [-8.78, 2.31, 43.05], [-12.26, 0.57, 43.0], [-12.29, 5.6, 42.68], [-10.21, 0.77, 42.48], [-9.91, 3.69, 41.99], [-7.98, 6.13, 41.65], [-7.71, 1.9, 41.13], [-12.87, 0.68, 40.88], [-9.22, 0.4, 40.7], [-12.71, 5.71, 40.68], [-12.57, 3.6, 40.48], [-10.63, 6.01, 40.15], [-14.05, 2.12, 39.91], [-10.5, 3.91, 39.95], [-10.4, 1.82, 39.7], [-8.45, 4.17, 39.44], [-8.12, 7.11, 38.95], [-13.31, 5.87, 38.69], [-13.02, 1.66, 38.16], [-11.04, 3.99, 37.94], [-7.38, 3.73, 37.69], [-10.91, 1.9, 37.71], [-10.77, 6.91, 37.51], [-8.84, 2.22, 37.18], [-12.25, 5.42, 36.97], [-8.7, 0.11, 36.91], [-8.56, 5.11, 36.65], [-13.72, 3.91, 36.48], [-13.37, 6.89, 35.94], [-11.55, 2.01, 35.73], [-11.16, 4.99, 35.23], [-9.23, 0.28, 34.91], [-12.71, 3.41, 34.75], [-9.13, 5.29, 34.55], [-8.91, 3.13, 34.51], [-14.21, 1.89, 34.23], [-10.44, 1.66, 33.89], [-13.99, 7.01, 33.69], [-13.86, 4.97, 33.95], [-11.81, 0.04, 33.63], [-11.52, 3.16, 33.16], [-10.13, 5.31, 32.77], [-2.42, 2.05, 43.75], [-0.38, 4.46, 43.62], [-3.99, 0.66, 43.66], [-0.27, 2.36, 43.8], [-0.15, 0.36, 43.2], [-5.34, 6.24, 43.05], [-1.67, 5.87, 43.05], [-5.16, 4.13, 43.0], [-5.18, 2.04, 42.68], [-3.11, 4.33, 42.48], [-2.8, 0.13, 41.99], [-0.87, 2.57, 41.65], [-0.6, 5.46, 41.13], [-5.76, 4.24, 40.88], [-2.11, 3.96, 40.7], [-5.61, 2.15, 40.68], [-5.46, 7.16, 40.48], [-3.53, 2.45, 40.15], [-6.94, 5.68, 39.91], [-3.39, 0.35, 39.95], [-3.29, 5.38, 39.7], [-1.34, 0.61, 39.44], [-1.01, 3.55, 38.95], [-6.21, 2.31, 38.69], [-5.9, 5.23, 38.14], [-3.92, 0.43, 37.93], [-0.29, 0.16, 37.68], [-3.79, 5.46, 37.7], [-3.65, 3.36, 37.48], [-1.73, 5.77, 37.14], [-5.14, 1.86, 36.97], [-1.6, 3.65, 36.92], [-1.46, 1.55, 36.62], [-6.61, 0.34, 36.47], [-6.25, 3.32, 35.96], [-4.39, 5.62, 35.68], [-4.05, 1.43, 35.22], [-2.15, 3.82, 34.91], [-5.57, 7.0, 34.67], [-2.05, 1.71, 34.48], [-1.8, 6.7, 34.41], [-7.06, 5.46, 34.3], [-3.27, 5.24, 33.82], [-6.86, 3.43, 33.78], [-6.79, 1.38, 33.97], [-4.68, 3.64, 33.67], [-4.42, 6.71, 32.97], [-3.21, 1.68, 32.64]], "largest_force_eV_per_A": 0.071}, "notes_on_the_results": {"warnings": ["Alone, the slab of Sr₃SiO has states deep in its gap, as a face that isn't fully reconstructed does. Its bare levels, the dipole and the work may therefore be far from a real surface's, and so may the line-up where the crystals hardly bond.", "The Fermi level has reached r²SCAN's own valence band, whose carriers hold it back, so the barriers are less sure. The edges are read just behind the relaxed atoms.", "The joined cell has rearranged, moving an atom of Sr in Sr₃SiO by 3.9 Å, and another search could end elsewhere.", "The crystals have begun to react or mix, and the values include that. These atoms have lost at least half of their shortest bonds to their own crystal, and are bonded to the other: 1 Sr of Sr₃SiO (from O to C)."]}, "run_times": ["structure search with the learned potential PET-MAD and D3 (196 atoms): 615 s on 16 vCPUs (AMD EPYC).", "r²SCAN+rVV10 potentials and edges of a bulk crystal in our DFT code (20 atoms): 8 s on 16 vCPUs (AMD EPYC).", "HSE06 band edges of a bulk crystal in our DFT code (20 atoms): 11 s on 60 vCPUs (AMD EPYC).", "r²SCAN+rVV10 relaxation of a slab in our DFT code, 7 runs (96 to 196 atoms): 97 to 2,215 s each on 16 vCPUs (Intel Xeon).", "r²SCAN+rVV10 single point of a slab in our DFT code, 3 runs (196 atoms): 371 to 500 s each on 60 vCPUs (AMD EPYC, Intel Xeon).", "r²SCAN+rVV10 single point of a slab in our DFT code, 4 runs (96 to 100 atoms): 97 to 265 s each on 16 vCPUs (Intel Xeon)."]}